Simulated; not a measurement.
{"material": "Fm-3m NbN(100) on P-4m2 InGaP₂(112) [zincblende (110)]", "family": "metals on semiconductors and insulators", "design": {"substrate": "InGaP2", "film": "NbN", "fit": 1}, "method": "One abrupt interface between two stoichiometric slabs in vacuum, at 0 K, with the film strained to the substrate. Indices are on the axes of each space group's standard setting. Each crystal was relaxed beforehand in r²SCAN+rVV10 in VASP. The learned potential PET-MAD ranked its faces and endings, and with D3 chose the arrangement, and but for magnetic metals and some other magnets set the film's thinning and inner displacements and each slab's far face, which DFT holds as they are. r²SCAN+rVV10 in our DFT code (PAW, 480 eV, dipole correction) relaxed up to 6 Å on each side of the interface, and the same atoms of each slab alone, for up to three pairs of endings. The values are those of the pair with the highest work of separation less the cost of its two cuts, which is the potential's less what the bare slabs gain in DFT. Band edges are those of the unstrained bulk crystals in HSE06, plus any spin–orbit shift from r²SCAN in VASP, lined up by the atoms' potentials in each slab's middle, and followed to the interface along any field there.", "check_against_measurements": {"summary": "The barriers were compared with published measurements on 249 pairs, whatever face was measured and with a pair's two barriers related by its measured gap, and were 0.45 eV off for electrons and 0.53 for holes (root mean square), with the largest misses on wide gaps. Their differences between two substrates under one metal beat predicting none, though for electrons only narrowly without the gaps of over 5 eV, but those between two metals on one substrate didn't: they were 0.44 eV off against 0.38, though 70% of those measured at 0.2 eV or more had the right sign. The works were compared with those of 62 pairs, mostly from liquid drops on ceramics or glass and then raised by 28% (the median by which the solid metals' calculated surface energies exceed their liquids' measured surface tensions), and were 0.76 J/m² too high on average, most of all on nitrides, SiC and diamond, and their differences were worse than predicting none (1.04 against 0.54 J/m²). The dipole is unchecked. Where two metals' barriers were calculated to differ by 0.65 eV or more, the measured difference was typically a third of that, so a ranking of metals is the calculation's, and may not hold in real contacts. The 25 electron barriers that were calculated at 0.6 eV or less, with 1.5 eV or more for holes, were 0.5 eV too low on average. About a fifth of the library was added after this comparison: most of its magnets, ordered alloys and semimetals, every crystal of over 24 atoms, and those with Pr, Nd or a noble gas. Eleven electron barriers with those metals, seven of them Cr's, were then 0.77 eV off, or 0.43 without Cr on BN, which was 2.2 eV too low. Three more were stopped unfinished.", "properties": {"electron barrier": {"bar": "missed, with an error in a change of substrate of 0.63 eV, against a bar of 0.40 and 1.31 for predicting no change", "least_change_taken_as_resolved": "0.65 eV"}, "hole barrier": {"bar": "missed, with an error in a change of substrate of 0.80 eV, against a bar of 0.40 and 1.71 for predicting no change", "least_change_taken_as_resolved": "0.8 eV"}}, "failed": {"a barrier's change between two metals on one substrate": "an error of 0.44 eV, against a bar of 0.40 and 0.38 for predicting no change", "work of separation": "an error in a change of 1.04 J/m², against a bar of 0.45 and 0.54 for predicting no change"}}, "known_limit": "Against measurements of liquid metals on crystals with a gap, this method's works of separation did worse than predicting no change. They are those of ideal, clean faces, and can be many times the measured ones, above all on diamond, SiC and nitrides.", "warnings": ["InGaP₂ is a small ordered cell, which stands for a crystal whose mixed atoms are usually disordered. Its gap and band edges may differ from a random one's by a few tenths of an eV.", "Nothing tests how far the two crystals would react in time, or whether this interface could be grown. Other faces, endings or oxygen contents can give very different values."], "substrate": {"formula": "InGaP2", "space_group": "P-4m2", "lattice_lengths_A": [3.985, 3.985, 5.709], "face": "(112)", "cells_in_the_ending": 1, "outer_planes_before_relaxing": "InGaP₂, InGaP₂ at 2.1 Å", "on_the_relaxed_bare_face": "each element's outermost atom lies at a depth of 0.0 Å for P, 0.7 Å for In and 0.8 Å for Ga", "hse06_gap_eV": 1.78, "r2scan_rvv10_gap_without_spin_orbit_coupling_eV": 1.39, "spin_orbit_coupling_included": true, "bare_ionisation_energy_eV": 5.57, "bare_electron_affinity_eV": 3.79}, "film": {"formula": "NbN", "space_group": "Fm-3m", "lattice_lengths_A": [4.404, 4.404, 4.404], "face": "(100)", "cells_in_the_ending": 1, "outer_planes_before_relaxing": "NbN, NbN at 2.2 Å", "on_the_relaxed_bare_face": "each element's outermost atom lies at a depth of 0.0 Å for N and 0.4 Å for Nb", "note": "The lattice lengths are the unstrained crystal's, and the bare levels the strained film's.", "bare_work_function_eV": 3.02}, "fit": "9 cells of NbN(100) on 2 of InGaP₂(112), with [02-1] along [20-1], in 90.4 Å² and 196 atoms; the film is strained by +4.9% and −1.3% in the plane and −0.4% along its normal", "values": {"electron_barrier_eV": 1.08, "hole_barrier_eV": 0.7, "work_of_separation_J_per_m2": 1.28, "shortest_distance_across_A": 2.57, "interface_dipole_eV": -1.85}, "standard_errors": {}, "definitions": {"electron_barrier_eV": "The substrate's conduction edge less the Fermi level.", "hole_barrier_eV": "The Fermi level less the substrate's valence edge.", "work_of_separation_J_per_m2": "The energy to part the interface into two relaxed slabs, with the film still strained.", "shortest_distance_across_A": "The shortest distance between an atom of the substrate and one of the film.", "interface_dipole_eV": "How far joining raises the film's levels against the substrate's, from where a common vacuum level puts them."}, "search": ["the learned potential PET-MAD, with D3's dispersion, relaxed 32 placings, and has a work of separation of 1.16 J/m² for this one", "InGaP₂ ends, before relaxing and in one cell of its face, in InGaP₂, InGaP₂ at 2.1 Å", "NbN ends, before relaxing and in one cell of its face, in NbN, NbN at 2.2 Å", "InGaP₂'s indices are on its ordered cell's axes, and its (112) is the (110) face of its parent zincblende"], "other_endings": [], "bonding": "shortest distance across 2.57 Å (Nb–P, the film's atom first); contacts within 1.17 times their covalent radii and 0.7 Å of both atoms' shortest: Nb–P 6.6 per nm² at 2.57–2.96 Å, Nb–Ga 2.2 per nm² at 2.77–3.16 Å, Nb–In 3.3 per nm² at 2.85–3.54 Å", "structure": {"cell_A": [[5.635, 8.022, 0.0], [-5.635, 8.022, 0.0], [0.0, 0.0, 48.0]], "symbols": "P In Ga P P In Ga P P In Ga P P In Ga P P In Ga P P In Ga P P In Ga P P In Ga P P In Ga P P In Ga P P In Ga P P In Ga P P In Ga P P In Ga P P In Ga P P In Ga P P In Ga P P In Ga P P In Ga P P In Ga P P In Ga P P In Ga P Nb N Nb N Nb N Nb N Nb N Nb N Nb N Nb N Nb N Nb N Nb N Nb N Nb N Nb N Nb N Nb N Nb N Nb N Nb N Nb N Nb N Nb N Nb N Nb N Nb N Nb N Nb N Nb N Nb N Nb N Nb N Nb N Nb N Nb N Nb N Nb N Nb N Nb N Nb N Nb N Nb N Nb N Nb N Nb N Nb N Nb N Nb N Nb N Nb N Nb N Nb N Nb N Nb N Nb N", "substrate_atoms": 88, "positions_from_the_learned_potential_A": [[-1.46, 9.68, 7.04], [-0.38, 3.82, 7.71], [-0.4, 7.75, 7.77], [3.95, 5.89, 7.2], [1.4, 7.71, 9.26], [-2.82, 9.8, 9.22], [2.81, 5.79, 9.3], [1.41, 3.87, 9.44], [-1.42, 13.75, 11.24], [-0.02, 7.84, 11.37], [-0.02, 3.8, 11.36], [-1.45, 9.91, 11.39], [1.41, 3.74, 13.26], [2.82, 5.83, 13.34], [-2.82, 9.84, 13.34], [1.41, 7.92, 13.43], [-1.41, 9.78, 15.26], [-0.0, 3.85, 15.35], [-0.0, 7.86, 15.35], [-1.41, 13.97, 15.43], [1.41, 7.8, 17.27], [-2.82, 9.9, 17.35], [2.82, 5.89, 17.35], [1.41, 3.97, 17.44], [-1.41, 13.85, 19.27], [0.0, 7.92, 19.36], [-0.0, 3.91, 19.36], [-1.41, 10.01, 19.44], [1.41, 3.85, 21.28], [2.82, 5.94, 21.36], [-2.82, 9.95, 21.36], [-4.23, 8.03, 21.45], [-1.41, 9.88, 23.28], [-0.03, 3.92, 23.34], [-0.02, 7.96, 23.35], [4.24, 6.05, 23.45], [1.37, 7.87, 25.28], [-2.83, 10.02, 25.37], [2.79, 5.98, 25.35], [1.42, 4.08, 25.37], [4.04, 5.9, 27.34], [0.03, 15.91, 27.28], [0.13, 4.03, 27.35], [-1.44, 10.0, 27.5], [4.18, 9.68, 7.04], [-0.38, 11.84, 7.71], [5.23, 7.75, 7.77], [-1.68, 5.89, 7.2], [-4.23, 7.71, 9.26], [2.82, 9.8, 9.22], [-2.83, 5.79, 9.3], [1.41, 11.9, 9.44], [-1.42, 5.73, 11.24], [-0.02, 15.86, 11.37], [-0.02, 11.82, 11.36], [4.18, 9.91, 11.39], [1.41, 11.76, 13.26], [-2.82, 5.83, 13.34], [2.82, 9.84, 13.34], [-4.23, 7.92, 13.43], [4.23, 9.78, 15.26], [0.0, 11.88, 15.35], [-0.0, 15.89, 15.35], [-1.41, 5.95, 15.43], [-4.23, 7.8, 17.27], [2.82, 9.9, 17.35], [-2.82, 5.89, 17.35], [1.41, 11.99, 17.44], [-1.41, 5.83, 19.27], [-0.0, 15.94, 19.36], [-0.0, 11.93, 19.36], [4.23, 10.01, 19.44], [1.41, 11.87, 21.28], [-2.82, 5.94, 21.36], [2.82, 9.95, 21.36], [1.41, 8.03, 21.45], [4.18, 9.86, 23.31], [0.0, 11.97, 23.37], [-0.01, 15.99, 23.34], [-1.41, 6.03, 23.47], [-4.21, 7.9, 25.22], [2.81, 9.97, 25.48], [-2.83, 5.99, 25.38], [1.4, 12.08, 25.47], [-1.64, 5.7, 27.43], [-0.11, 7.84, 27.31], [-0.16, 12.07, 27.23], [-1.23, 2.07, 27.39], [4.1, 8.08, 40.69], [1.91, 8.52, 40.96], [1.9, 8.52, 38.77], [4.09, 8.08, 38.61], [4.09, 8.07, 36.46], [1.9, 8.52, 36.46], [2.01, 8.66, 34.26], [4.17, 7.98, 34.3], [3.97, 8.24, 32.11], [1.75, 8.45, 32.08], [1.83, 8.56, 30.05], [3.98, 8.05, 29.93], [0.97, 1.84, 40.69], [-1.22, 2.28, 40.96], [-1.23, 2.28, 38.77], [0.96, 1.84, 38.61], [0.96, 1.83, 36.46], [-1.23, 2.28, 36.46], [-1.42, 2.19, 34.29], [0.92, 1.86, 34.33], [0.89, 1.84, 32.05], [-1.24, 2.43, 32.14], [-1.43, 2.14, 29.96], [0.94, 1.86, 29.93], [-2.17, 11.64, 40.69], [1.28, 4.07, 40.96], [1.27, 4.07, 38.77], [-2.17, 11.64, 38.61], [-2.17, 11.64, 36.46], [1.27, 4.06, 36.46], [1.15, 4.28, 34.31], [-2.34, 11.75, 34.26], [-2.15, 11.57, 32.04], [1.28, 4.0, 32.14], [1.19, 4.09, 29.99], [-2.25, 11.81, 29.89], [0.34, 13.43, 40.69], [3.78, 5.85, 40.96], [3.78, 5.85, 38.77], [0.33, 13.43, 38.61], [0.33, 13.42, 36.46], [3.78, 5.84, 36.46], [3.58, 5.86, 34.32], [0.15, 13.37, 34.31], [0.45, 13.56, 32.12], [3.74, 5.88, 32.1], [3.54, 5.95, 29.95], [0.35, 13.53, 29.98], [-2.79, 7.19, 40.69], [-4.98, 7.63, 40.96], [-4.99, 7.63, 38.77], [-2.8, 7.19, 38.61], [-2.8, 7.18, 36.46], [-4.99, 7.62, 36.46], [-4.89, 7.49, 34.29], [-2.72, 7.36, 34.3], [-2.93, 7.13, 32.1], [-5.12, 7.73, 32.13], [-4.85, 7.58, 30.04], [-2.83, 7.3, 29.92], [-0.29, 8.97, 40.69], [-2.48, 9.41, 40.96], [-2.48, 9.41, 38.77], [-0.29, 8.97, 38.61], [-0.29, 8.96, 36.46], [-2.49, 9.41, 36.46], [-2.39, 9.58, 34.3], [-0.23, 8.87, 34.34], [-0.38, 9.19, 32.17], [-2.58, 9.36, 32.13], [-2.42, 9.66, 29.96], [-0.35, 9.03, 30.07], [2.22, 10.75, 40.69], [0.03, 11.2, 40.96], [0.02, 11.2, 38.77], [2.21, 10.75, 38.61], [2.21, 10.74, 36.46], [0.02, 11.19, 36.46], [-0.17, 11.15, 34.27], [2.06, 10.93, 34.3], [2.2, 10.65, 32.06], [0.06, 11.38, 32.06], [-0.07, 11.2, 29.93], [2.12, 10.76, 29.89], [-0.91, 4.51, 40.69], [-3.1, 4.96, 40.96], [-3.11, 4.96, 38.77], [-0.92, 4.51, 38.61], [-0.92, 4.5, 36.46], [-3.11, 4.95, 36.46], [-3.22, 5.15, 34.27], [-1.09, 4.41, 34.32], [-0.85, 4.64, 32.13], [-3.08, 4.86, 32.06], [-3.05, 5.09, 29.94], [-0.97, 4.42, 30.03], [1.59, 6.3, 40.69], [-0.6, 6.74, 40.96], [-0.61, 6.74, 38.77], [1.58, 6.3, 38.61], [1.58, 6.29, 36.46], [-0.61, 6.73, 36.46], [-0.65, 6.61, 34.28], [1.5, 6.5, 34.26], [1.44, 6.2, 32.05], [-0.71, 6.91, 32.09], [-0.71, 6.63, 29.95], [1.47, 6.3, 29.85]], "relaxed_positions_A": [[-1.46, 9.68, 7.04], [-0.38, 3.82, 7.71], [-0.4, 7.75, 7.77], [3.95, 5.89, 7.2], [1.4, 7.71, 9.26], [-2.82, 9.8, 9.22], [2.81, 5.79, 9.3], [1.41, 3.87, 9.44], [-1.42, 13.75, 11.24], [-0.02, 7.84, 11.37], [-0.02, 3.8, 11.36], [-1.45, 9.91, 11.39], [1.41, 3.74, 13.26], [2.82, 5.83, 13.34], [-2.82, 9.84, 13.34], [1.41, 7.92, 13.43], [-1.41, 9.78, 15.26], [0.0, 3.85, 15.35], [0.0, 7.86, 15.35], [-1.41, 13.97, 15.43], [1.41, 7.8, 17.27], [-2.82, 9.9, 17.35], [2.82, 5.89, 17.35], [1.41, 3.97, 17.44], [-1.41, 13.85, 19.27], [0.0, 7.92, 19.36], [0.0, 3.91, 19.36], [-1.41, 10.01, 19.44], [1.41, 3.85, 21.28], [2.82, 5.94, 21.36], [-2.82, 9.95, 21.36], [-4.23, 8.03, 21.45], [-1.41, 9.89, 23.29], [-0.02, 3.91, 23.36], [-0.02, 7.96, 23.35], [4.24, 6.06, 23.46], [1.35, 7.88, 25.3], [-2.83, 10.03, 25.39], [2.77, 5.98, 25.33], [1.4, 4.08, 25.41], [4.03, 6.0, 27.31], [0.16, 15.92, 27.32], [0.14, 4.02, 27.44], [-1.37, 10.08, 27.56], [4.18, 9.68, 7.04], [-0.38, 11.84, 7.71], [5.23, 7.75, 7.77], [-1.68, 5.89, 7.2], [-4.23, 7.71, 9.26], [2.82, 9.8, 9.22], [-2.83, 5.79, 9.3], [1.41, 11.9, 9.44], [-1.42, 5.73, 11.24], [-0.02, 15.86, 11.37], [-0.02, 11.82, 11.36], [4.18, 9.91, 11.39], [1.41, 11.76, 13.26], [-2.82, 5.83, 13.34], [2.82, 9.84, 13.34], [-4.23, 7.92, 13.43], [4.23, 9.78, 15.26], [0.0, 11.88, 15.35], [0.0, 15.89, 15.35], [-1.41, 5.95, 15.43], [-4.23, 7.8, 17.27], [2.82, 9.9, 17.35], [-2.82, 5.89, 17.35], [1.41, 11.99, 17.44], [-1.41, 5.83, 19.27], [0.0, 15.94, 19.36], [0.0, 11.93, 19.36], [4.23, 10.01, 19.44], [1.41, 11.87, 21.28], [-2.82, 5.94, 21.36], [2.82, 9.95, 21.36], [1.41, 8.03, 21.45], [4.16, 9.87, 23.33], [0.01, 11.98, 23.36], [-0.01, 16.01, 23.35], [-1.4, 6.03, 23.47], [-4.17, 7.91, 25.19], [2.83, 9.94, 25.52], [-2.8, 6.02, 25.41], [1.43, 12.08, 25.48], [-1.68, 5.66, 27.51], [-0.17, 7.83, 27.3], [-0.33, 12.14, 27.01], [-1.19, 2.05, 27.42], [4.03, 8.08, 40.74], [1.84, 8.52, 41.0], [1.84, 8.52, 38.82], [4.03, 8.08, 38.66], [4.03, 8.07, 36.5], [1.83, 8.52, 36.5], [2.02, 8.67, 34.33], [4.15, 7.96, 34.3], [3.97, 8.15, 32.07], [1.75, 8.42, 32.16], [1.92, 8.46, 30.09], [4.11, 7.98, 29.89], [0.9, 1.84, 40.74], [-1.29, 2.28, 41.0], [-1.29, 2.28, 38.82], [0.9, 1.84, 38.66], [0.9, 1.83, 36.5], [-1.3, 2.28, 36.5], [-1.42, 2.16, 34.34], [0.9, 1.84, 34.39], [0.77, 1.79, 32.14], [-1.32, 2.4, 32.17], [-1.47, 2.05, 29.98], [0.92, 1.86, 30.09], [-2.23, 11.64, 40.74], [1.22, 4.07, 41.0], [1.21, 4.07, 38.82], [-2.23, 11.64, 38.66], [-2.24, 11.64, 36.5], [1.21, 4.06, 36.5], [1.13, 4.23, 34.35], [-2.34, 11.71, 34.26], [-2.15, 11.56, 31.99], [1.31, 3.92, 32.2], [1.15, 4.17, 30.01], [-2.34, 11.86, 29.83], [0.28, 13.43, 40.74], [3.72, 5.85, 41.0], [3.71, 5.85, 38.82], [0.27, 13.43, 38.66], [0.27, 13.42, 36.5], [3.71, 5.84, 36.5], [3.55, 5.83, 34.34], [0.12, 13.34, 34.33], [0.41, 13.54, 32.15], [3.72, 5.86, 32.13], [3.6, 5.97, 29.95], [0.35, 13.45, 29.94], [-2.85, 7.19, 40.74], [-5.04, 7.63, 41.0], [-5.05, 7.63, 38.82], [-2.86, 7.19, 38.66], [-2.86, 7.18, 36.5], [-5.05, 7.62, 36.5], [-4.9, 7.46, 34.38], [-2.72, 7.31, 34.31], [-2.91, 7.11, 32.12], [-5.14, 7.71, 32.22], [-4.84, 7.49, 30.06], [-2.83, 7.34, 29.93], [-0.35, 8.97, 40.74], [-2.54, 9.42, 41.0], [-2.55, 9.41, 38.82], [-0.36, 8.97, 38.66], [-0.36, 8.96, 36.5], [-2.55, 9.41, 36.5], [-2.38, 9.54, 34.34], [-0.25, 8.83, 34.4], [-0.35, 9.11, 32.26], [-2.6, 9.37, 32.16], [-2.43, 9.72, 29.96], [-0.36, 9.0, 30.17], [2.16, 10.75, 40.74], [-0.03, 11.2, 41.0], [-0.04, 11.2, 38.82], [2.15, 10.75, 38.66], [2.15, 10.74, 36.5], [-0.04, 11.19, 36.5], [-0.19, 11.1, 34.35], [2.07, 10.91, 34.37], [2.14, 10.67, 32.17], [0.04, 11.32, 32.15], [-0.22, 11.23, 30.03], [2.12, 10.73, 30.03], [-0.98, 4.51, 40.74], [-3.17, 4.96, 41.0], [-3.17, 4.96, 38.82], [-0.98, 4.51, 38.66], [-0.98, 4.5, 36.5], [-3.17, 4.95, 36.5], [-3.29, 5.14, 34.33], [-1.11, 4.41, 34.38], [-0.83, 4.61, 32.22], [-3.09, 4.84, 32.14], [-2.99, 5.1, 29.98], [-0.96, 4.42, 30.11], [1.53, 6.3, 40.74], [-0.66, 6.74, 41.0], [-0.67, 6.74, 38.82], [1.52, 6.3, 38.66], [1.52, 6.29, 36.5], [-0.67, 6.73, 36.5], [-0.62, 6.58, 34.35], [1.5, 6.46, 34.29], [1.46, 6.16, 32.08], [-0.7, 6.85, 32.16], [-0.8, 6.69, 30.0], [1.47, 6.28, 29.85]], "largest_force_eV_per_A": 0.072}, "run_times": ["structure search with the learned potential PET-MAD and D3 (196 atoms): 362 s on 16 vCPUs (AMD EPYC).", "r²SCAN+rVV10 potentials and edges of a bulk crystal in our DFT code (4 atoms): 5 s on 16 vCPUs (AMD EPYC).", "HSE06 band edges of a bulk crystal in our DFT code (4 atoms): 8 s on 16 vCPUs (AMD EPYC).", "r²SCAN+rVV10 relaxation of a slab in our DFT code, 4 runs (88 to 196 atoms): 58 to 987 s each on 16 vCPUs (AMD EPYC).", "r²SCAN+rVV10 single point of a slab in our DFT code (196 atoms): 212 s on 60 vCPUs (AMD EPYC).", "r²SCAN+rVV10 single point of a slab in our DFT code, 2 runs (88 to 108 atoms): 90 to 110 s each on 16 vCPUs (AMD EPYC)."]}